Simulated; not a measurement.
{"formula": "CsVAt3", "space_group": "P6_3/mmc", "property": "orbital make-up of the electronic states", "method": {"name": "r²SCAN+rVV10, with Löwdin's projections of the states", "program": "our DFT code", "known_error": "In our tests on 61 crystals, our DFT code and VASP agreed within 0.05 eV on a centre and 1 point on a share nine times in ten, but another choice of orbitals often changes a share by 10 to 60% of itself, and typically moves a centre by 0.1 eV, or by 0.3 for an early metal's d and 0.7 for a metal's p."}, "notes": ["Our DFT code projects the states on free atoms' orbitals, made orthogonal by Löwdin's method, and our own script averages over energy, so counts and shares are approximate.", "A shell's centre is the mean energy of the middle 80% of its filled states, over all its element's atoms, and its marks are the means around their 10% and 90% points. Its count includes its share of the bonds, so a formally empty shell has one too.", "Energies are from the valence-band top, and states are counted down to −17 eV. A shell may have gaps between its marks, so its centre is a mean and needn't be a level. Weight in a distant band can pull a mark far out, and the centre too.", "The shares of the highest filled and the lowest empty state are means over any states that are degenerate with them. Those within 0.3 eV can differ, since a flatter band nearby can outweigh that state.", "The rest of the states lies in shells that aren't named, such as most elements' outer s, or in no orbital, as between the atoms. Most metals' empty p shells aren't projected on, so their neighbours' counts and shares take in part of that weight.", "The empty d shell of Cs isn't projected on, so the other atoms' shares take in part of that weight.", "These states are calculated without spin–orbit coupling, which would split At 6p and Cs 5p.", "The remaining notes are on the crystal's structure and ground state.", "Nearly all the compounds of At from which the hull is built are copies of like elements' compounds, so a missing competing phase is likelier than usual.", "Spin–orbit coupling, left out unless a result names it, is strong in At. In our r²SCAN tests it raised four astatides' formation energies by 0.2 eV per At atom, lowered KAtF₄'s by as much, and narrowed the astatides' gaps by up to 0.9 eV.", "Without a U, the gap in r²SCAN+rVV10 of a compound with moments on an open d shell can be several times too narrow.", "With spin–orbit coupling a gap in r²SCAN+rVV10 is usually too narrow, so it needn't be nearer the real one than the gap without.", "r²SCAN+rVV10 can choose the wrong magnetic order, or give one to a crystal that really has none."], "caution": "The crystal's structure or ground state is in some doubt; see the notes after the results.", "structure": {"cell": {"a": 8.302, "c": 6.888}, "sites": [["Cs", "2c", "1/3", "2/3", 0.25], ["V", "2a", 0, 0, 0], ["At", "6h", 0.8343, 0.6686, 0.25]], "relaxed_in": "r²SCAN+rVV10", "starting_structure": "a guess, made by putting other elements into another crystal's structure, with its cell estimated from like compounds, by learned potentials and a fit to DFT's volumes"}, "values": {"filled_shells": {"Cs 5p": {"electrons_per_atom": 6.0, "centre_eV": -8.81, "lower_mark_eV": -8.9, "upper_mark_eV": -8.8}, "V 3d": {"electrons_per_atom": 3.8, "centre_eV": -0.76, "lower_mark_eV": -2.9, "upper_mark_eV": -0.1}, "At 6p": {"electrons_per_atom": 5.5, "centre_eV": -2.41, "lower_mark_eV": -3.8, "upper_mark_eV": -1.1}}, "shares_within_0.3_eV_of_the_valence_band_top_percent": {"V 3d": 83, "At 6p": 16, "the rest": 1}, "shares_within_0.3_eV_of_the_conduction_band_bottom_percent": {"V 3d": 76, "At 6p": 16, "the rest": 8}, "shares_of_the_highest_filled_state_percent": {"V 3d": 78, "At 6p": 21, "the rest": 1}, "shares_of_the_lowest_empty_state_percent": {"V 3d": 76, "At 6p": 13, "the rest": 10}}, "ground_state": {"method": "r²SCAN+rVV10", "program": "our DFT code", "energy_above_hull_meV_per_atom": 0, "magnetic_order": "antiferromagnetic"}, "notes_on_the_results": {"notes": ["The highest energy at which Cs 5p holds most of the states is −8.72 eV, and the next band begins 3.85 eV above that.", "The remaining notes are on the crystal's structure and ground state.", "The ground state's band edges weren't searched for again with spin–orbit coupling, so its gap with that may be too wide."]}, "run_times": {"this_property": ["Our DFT code, r²SCAN+rVV10 single point with density of states (20 atoms, 36 k-points, 224-point k-mesh for the density of states, spin-polarised): 3.3 min on 16 vCPUs (Intel Xeon)."]}}